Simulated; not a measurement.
{"series": "Competing phases: perovskite CdMO₃, stress-free", "what_changes": "M", "about": "These values are gathered from the members' own records, and the series may have further members that aren't given here. A pair of members is compared in the methods that have both. The methods disagree on it if two put it in opposite orders, each by more than any stated margin, and it's otherwise too close to tell if one is within that margin. Signs are counted likewise. A percentage is null where the mean size is within the margin. Agreement between methods doesn't show that they're right.", "quantities": [{"quantity": "the ilmenite-type phase's energy over the perovskite one's, in meV per formula unit", "methods_and_checks": ["DFT in VASP at 0 K, in small ordered cells, from structures that the learned potential PET-MAD proposed. Each functional has its own relaxations, but for HSE06, which is on the r²SCAN+rVV10 structures. For such cells it has no check against measurements."], "members": [{"member": "Hf", "note": "The perovskite cell ends in another form in PBEsol than in r²SCAN+rVV10 and the LDA, so their values are for different structures, in which some distances differ by about 0.5 Å or more, even at one volume. HSE06's energy for the perovskite cell isn't for the form that r²SCAN+rVV10 kept, but for another of that functional's relaxed forms, which HSE06 puts 24 meV per formula unit lower.", "r²SCAN+rVV10": 82.7, "PBEsol": 22.6, "LDA": 37.8, "HSE06": 5.0}, {"member": "Sn", "r²SCAN+rVV10": 9.9, "PBEsol": -81.8, "LDA": -33.9, "HSE06": -110.3}, {"member": "Ti", "r²SCAN+rVV10": -80.5, "PBEsol": -141.2, "LDA": -114.8, "HSE06": -196.4}, {"member": "Zr", "note": "The perovskite cell ends in another form in r²SCAN+rVV10 than in PBEsol and the LDA, so their values are for different structures, in which some distances differ by about 0.6 Å or more, even at one volume. HSE06's energy for the perovskite cell isn't for the form that r²SCAN+rVV10 kept, but for another of that functional's relaxed forms, which HSE06 puts 39 meV per formula unit lower.", "r²SCAN+rVV10": 19.7, "PBEsol": -19.5, "LDA": -8.7, "HSE06": -24.3}], "agreement": {"margin": 1.5, "all methods": {"on_each_member's_sign": {"agree": 2, "disagree": 2}, "on_each_pair's_order": {"agree": 6, "disagree": 0}}, "PBEsol against r²SCAN+rVV10": {"on_each_member's_sign": {"agree": 2, "disagree": 2}, "on_each_pair's_order": {"agree": 6, "disagree": 0}, "mean_difference": -62.9, "mean_absolute_difference_as_percent_of_the_mean_size": 130.5, "mean_absolute_difference_in_changes_between_members_as_percent_of_their_mean_size": 31.7}, "LDA against r²SCAN+rVV10": {"on_each_member's_sign": {"agree": 2, "disagree": 2}, "on_each_pair's_order": {"agree": 6, "disagree": 0}, "mean_difference": -37.9, "mean_absolute_difference_as_percent_of_the_mean_size": 78.5, "mean_absolute_difference_in_changes_between_members_as_percent_of_their_mean_size": 11.8}, "HSE06 against r²SCAN+rVV10": {"on_each_member's_sign": {"agree": 2, "disagree": 2}, "on_each_pair's_order": {"agree": 6, "disagree": 0}, "mean_difference": -89.5, "mean_absolute_difference_as_percent_of_the_mean_size": 185.6, "mean_absolute_difference_in_changes_between_members_as_percent_of_their_mean_size": 53.4}}}, {"quantity": "the 4H hexagonal phase's energy over the perovskite one's, in meV per formula unit", "methods_and_checks": ["DFT in VASP at 0 K, in small ordered cells, from structures that the learned potential PET-MAD proposed. Each functional has its own relaxations, but for HSE06, which is on the r²SCAN+rVV10 structures. For such cells it has no check against measurements."], "members": [{"member": "Hf", "note": "The perovskite cell ends in another form in PBEsol than in r²SCAN+rVV10 and the LDA, so their values are for different structures, in which some distances differ by about 0.5 Å or more, even at one volume. HSE06's energy for the perovskite cell isn't for the form that r²SCAN+rVV10 kept, but for another of that functional's relaxed forms, which HSE06 puts 24 meV per formula unit lower.", "r²SCAN+rVV10": 453.6, "PBEsol": 309.7, "LDA": 364.7, "HSE06": 288.6}, {"member": "Sn", "r²SCAN+rVV10": 400.6, "PBEsol": 276.9, "LDA": 347.5, "HSE06": 256.3}, {"member": "Ti", "r²SCAN+rVV10": 315.4, "PBEsol": 221.5, "LDA": 278.2, "HSE06": 176.8}, {"member": "Zr", "note": "The perovskite cell ends in another form in r²SCAN+rVV10 than in PBEsol and the LDA, so their values are for different structures, in which some distances differ by about 0.6 Å or more, even at one volume. HSE06's energy for the perovskite cell isn't for the form that r²SCAN+rVV10 kept, but for another of that functional's relaxed forms, which HSE06 puts 39 meV per formula unit lower.", "r²SCAN+rVV10": 395.2, "PBEsol": 276.7, "LDA": 328.0, "HSE06": 261.8}], "agreement": {"margin": 1.5, "all methods": {"on_each_member's_sign": {"agree": 4, "disagree": 0}, "on_each_pair's_order": {"agree": 5, "disagree": 1}}, "PBEsol against r²SCAN+rVV10": {"on_each_member's_sign": {"agree": 4, "disagree": 0}, "on_each_pair's_order": {"agree": 5, "disagree": 0, "too_close_to_tell": 1}, "mean_difference": -120.0, "mean_absolute_difference_as_percent_of_the_mean_size": 30.7, "mean_absolute_difference_in_changes_between_members_as_percent_of_their_mean_size": 37.0}, "LDA against r²SCAN+rVV10": {"on_each_member's_sign": {"agree": 4, "disagree": 0}, "on_each_pair's_order": {"agree": 6, "disagree": 0}, "mean_difference": -61.6, "mean_absolute_difference_as_percent_of_the_mean_size": 15.7, "mean_absolute_difference_in_changes_between_members_as_percent_of_their_mean_size": 40.3}, "HSE06 against r²SCAN+rVV10": {"on_each_member's_sign": {"agree": 4, "disagree": 0}, "on_each_pair's_order": {"agree": 5, "disagree": 1}, "mean_difference": -145.0, "mean_absolute_difference_as_percent_of_the_mean_size": 37.1, "mean_absolute_difference_in_changes_between_members_as_percent_of_their_mean_size": 23.9}}}, {"quantity": "the defect-pyrochlore phase's energy over the perovskite one's, in meV per formula unit", "methods_and_checks": ["DFT in VASP at 0 K, in small ordered cells, from structures that the learned potential PET-MAD proposed. Each functional has its own relaxations, but for HSE06, which is on the r²SCAN+rVV10 structures. For such cells it has no check against measurements."], "members": [{"member": "Hf", "note": "It has no value, as its own record explains."}, {"member": "Sn", "r²SCAN+rVV10": 1242.5, "PBEsol": 1054.6, "LDA": 1155.7, "HSE06": 1139.1}, {"member": "Ti", "note": "From some starts the learned potential relaxed the defect-pyrochlore cell into another structure, which it put about 1082 meV per formula unit lower, so that cell is probably only metastable.", "r²SCAN+rVV10": 1569.1, "PBEsol": 1447.8, "LDA": 1558.7, "HSE06": 1454.6}, {"member": "Zr", "note": "The perovskite cell ends in another form in r²SCAN+rVV10 than in PBEsol and the LDA, so their values are for different structures, in which some distances differ by about 0.6 Å or more, even at one volume. From some starts the learned potential relaxed the defect-pyrochlore cell into another structure, which it put about 1550 meV per formula unit lower, so that cell is probably only metastable. HSE06's energy for the perovskite cell isn't for the form that r²SCAN+rVV10 kept, but for another of that functional's relaxed forms, which HSE06 puts 39 meV per formula unit lower.", "r²SCAN+rVV10": 1881.3, "PBEsol": 1762.8, "LDA": 1873.8, "HSE06": 1813.6}], "agreement": {"margin": 1.5, "all methods": {"on_each_member's_sign": {"agree": 3, "disagree": 0}, "on_each_pair's_order": {"agree": 3, "disagree": 0}}, "PBEsol against r²SCAN+rVV10": {"on_each_member's_sign": {"agree": 3, "disagree": 0}, "on_each_pair's_order": {"agree": 3, "disagree": 0}, "mean_difference": -143.0, "mean_absolute_difference_as_percent_of_the_mean_size": 9.1, "mean_absolute_difference_in_changes_between_members_as_percent_of_their_mean_size": 10.9}, "LDA against r²SCAN+rVV10": {"on_each_member's_sign": {"agree": 3, "disagree": 0}, "on_each_pair's_order": {"agree": 3, "disagree": 0}, "mean_difference": -34.9, "mean_absolute_difference_as_percent_of_the_mean_size": 2.2, "mean_absolute_difference_in_changes_between_members_as_percent_of_their_mean_size": 12.4}, "HSE06 against r²SCAN+rVV10": {"on_each_member's_sign": {"agree": 3, "disagree": 0}, "on_each_pair's_order": {"agree": 3, "disagree": 0}, "mean_difference": -95.2, "mean_absolute_difference_as_percent_of_the_mean_size": 6.1, "mean_absolute_difference_in_changes_between_members_as_percent_of_their_mean_size": 7.3}}}]}